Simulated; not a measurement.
{"film": "amorphous In–Ga–Zn oxide (In:Ga:Zn = 2:1:3)", "defect": "two H in an oxygen vacancy", "series": "Pairs of H in oxygen vacancies in amorphous In–Ga–Zn oxide (In:Ga:Zn = 2:1:3), from site to site", "method": "Plane-wave PAW DFT in our DFT code, at the one k-point (¼, ¼, ¼) and at the film's own fixed lattice. r²SCAN found the structures, with the middle of a smooth cutoff at 330 eV in the searches and then at 540 eV. HSE06, DD-PBE0 and HISS are single points at those structures, at 510 eV. DD-PBE0 has 1/ε∞ = 0.26 of exact exchange, by the film's calculated ε∞, and HISS is a double range-separated hybrid. An even number of electrons was relaxed without spin, and then tested for a lower magnetic state in r²SCAN, but in the hybrids only at saddles with a narrow gap. \"HSE06, relaxed\" is no single point, but has each structure converged again in HSE06. At each charge DFT relaxed starting structures about the site, and for a full shell that stayed there a learned potential proposed more. The lowest form at the site was taken, which needn't be the lowest in the cell. Where hops were searched, it then settled, step by step, into any lower minimum that it reaches with its electrons kept, either over less than 0.2 eV or, if that minimum is no hop away, by a way no higher than its lowest hop. Values are for the settled form unless they say otherwise. At charge 0 only forms with both H on metals were searched, and others may lie lower. At +2, which was searched less widely, the pair is H₂, or one H on metal with a hydroxyl near it. A hop moves an O or H by over 1.5 Å to another site, or changes what an H is bonded to. It keeps any trapped electrons at every minimum and saddle on its way, and in r²SCAN has a barrier back of at least 0.15 eV. Its barrier is r²SCAN's highest saddle over the start, with no zero-point energy or correction for images. Where it has several, those within 0.1 eV of that one were tested too, and some lower ones, as where its prefactor is large. Its rate adds the waiting time over any of them that lengthens the wait by a quarter or more in some method. An untested one may still be the slowest. A rate is along that one way, and counts no time in any minimum but the start. A hop's end may fall further. A single hop may be undone, so these aren't the activation energies of diffusion. Climbing-image nudged elastic bands (NEBs) ran towards the likeliest neighbouring minima. A saddle was sought at each hump, and any that converged was relaxed down both sides, until saddles, or NEBs with no hump, joined the two ends, or a few rounds had run. The lowest hops found are given, with each sort of end in turn. Rates are from harmonic transition-state theory with quantum modes and no thermal expansion, times Skodje and Truhlar's tunnelling factor for a parabolic barrier. A prefactor is one saddle's rate divided by exp(−barrier/kT), so it includes the zero-point energy, which the barrier leaves out. Every method's rate has r²SCAN's prefactor, in which any other mode within 15 cm⁻¹ of zero counts as 15. The modes are the whole cell's, at the lower cutoff. Structures and charges are r²SCAN's. In, Ga and Zn count as bonded to O within 2.65, 2.35 and 2.5 Å, and to H within 2.45, 2.2 and 2.25. A bond to O is broken or made if it passes that by 0.15 Å on both sides. Coordinates are in Å from the O, the vacant site, the H or the middle of two H.", "film's_making": "The film is modelled by 7 cubic, periodic and stoichiometric cells of 162 atoms, with no surface and no hydrogen of their own. A learned potential cooled each from a melt, at 10 K/ps from 1,900 to 700 K, at no pressure. 3 more of this film's cells were dropped for beginning to crystallise. r²SCAN relaxed the cells to zero pressure, though a cube keeps a shear stress of about 1 GPa, and aged them: it put a vacancy (neutral, and +2) or a proton at each O, or a hydride beside each metal atom, relaxed, undid that and relaxed again, and kept any form that was over 0.04 eV lower with no O–O or metal–metal bond. A wider search can still find lower ones. A sputtered or ALD film isn't made so, and its structure may differ.", "known_errors": "At 34 sites r²SCAN's search was repeated with twice the effort and another seed. Of their 50 lowest barriers, 37 stayed within 0.05 eV. The rest moved by a median of 24%, and three several-fold, mostly as the defect began in another form. At the full cutoff and with opposite finite differences, 12 hops' r²SCAN prefactors moved by 0.08 of a decade (root mean square; 20%), but the harmonic approximation itself wasn't tested. Converged again in cells eight times as large, in r²SCAN at the lower cutoff, 61 barriers moved by 0.10 eV (root mean square; 12% of their mean), and most where the defect rearranges the film widely. Nine more had saddles whose filled level lay over r²SCAN's conduction edge or within 0.3 eV of it, and at least four of those ionised. Even with their electrons kept at the defect, the nine fell by 25% on average (17% in HSE06 at those structures), and two by over 75%. At the same structures, 31 r²SCAN barriers differed in VASP by 0.05 eV (root mean square; 6%). Against the RPA at the same structures, 36 barriers of defects with H were on average 12% lower in r²SCAN, and 7 to 8% in HSE06 and DD-PBE0, while HISS's scattered by 12%. For 24 of bare vacancies, the root mean square difference was 5% in HSE06 and DD-PBE0, 10% in r²SCAN and 14% in HISS.", "lab_check": "We found no measured barrier or rate that is known to be this defect's, so these values are unchecked. Models of films' anneals and transistors' drift that were built on like calculations have missed their tests against measurements.", "cell": {"atoms": "In24 Ga12 Zn36 O90", "side_Å": 12.76, "film's_density_g/cm³": 6.06}, "site": "cell 7, site 161 (In2Zn2), an O that was chosen at random, apart from its cell's others", "charges": [{"charge": "0", "start": {"vacant_O_site_in_the_perfect_film": {"its_metals_(and_how_many_O_each_has)": "Zn at 1.98 Å (4 O), Zn at 2.08 Å (5 O), In at 2.17 Å (6 O), In at 2.22 Å (6 O)", "Bader_charge_e": -1.29, "electron's_potential_energy_over_the_mean_at_O_eV": 0.21}, "hydrogen_is": "two H on metals", "hydrogen": [{"nearest_O_Å": 2.431, "its_metals": "Zn at 1.60 Å (3 O), Zn at 1.87 Å (4 O)", "other_H_Å": 2.342, "Bader_charge_e": -0.4}, {"nearest_O_Å": 2.656, "its_metals": "In at 1.90 Å (5 O), In at 1.93 Å (5 O)", "other_H_Å": 2.342, "Bader_charge_e": -0.46}]}, "search": "31 relaxations at neighbouring places, 17 NEBs and 23 saddles", "ionising": "It can give electrons to the conduction band, as it becomes H₂. In r²SCAN the lowest such way found has its top 0.85 eV over the start. That is only an upper bound, and has no rate, since the band lies well over its true edge at this k-point.", "hops": [{"hop": "H moves among the metals", "saddles_on_the_way": 2, "H_moves_Å": [2.83, 0.22], "film's_change": {"furthest_move": "O by 1.25 Å", "move_over_0.5_Å": "1 O, 1 In and 1 Zn", "bonds_broken": "2 In–O and 2 Zn–O", "bonds_made": "2 In–O and 1 Zn–O"}, "saddle": {"its_unstable_mode_moves_most": "H", "hydrogen": [{"nearest_O_Å": 2.401, "its_metals": "Zn at 1.68 Å (4 O), Zn at 1.88 Å (3 O), In at 2.43 Å (5 O)", "other_H_Å": 3.83, "Bader_charge_e": -0.46}, {"nearest_O_Å": 2.756, "its_metals": "In at 1.94 Å (5 O), In at 2.01 Å (5 O)", "other_H_Å": 3.83, "Bader_charge_e": -0.48}], "atoms_within_3.5_Å_of_the_moving_H_xyz": "H 0.00 0.00 0.00; Zn -0.34 -0.68 -1.50; Zn 1.63 0.93 -0.14; Ga -2.24 0.66 0.50; O 1.88 -0.51 -1.41; O 1.28 1.00 1.77; In 0.37 -1.08 2.15; O -2.22 -0.93 -0.49; O -1.33 0.33 2.14; O -1.86 2.30 -0.21; O -1.69 0.66 -2.56; Zn 2.50 -1.97 -0.38; O 1.88 -2.33 1.38; O -0.24 -2.34 -2.45; Zn -2.32 -2.48 0.70", "imaginary_wavenumber_cm⁻¹": 346}, "end": {"hydrogen_is": "two H on metals", "hydrogen": [{"nearest_O_Å": 2.42, "its_metals": "In at 1.82 Å (5 O), Zn at 1.86 Å (4 O)", "other_H_Å": 4.898, "Bader_charge_e": -0.44}, {"nearest_O_Å": 2.778, "its_metals": "In at 1.96 Å (5 O), In at 2.03 Å (5 O)", "other_H_Å": 4.898, "Bader_charge_e": -0.49}]}, "end_over_the_start_eV": {"r²SCAN": 0.21, "HSE06": 0.24, "DD-PBE0": 0.24, "HISS": 0.26, "HSE06, relaxed": 0.24}, "barrier_eV": {"r²SCAN": 0.51, "HSE06": 0.58, "DD-PBE0": 0.59, "HISS": 0.69, "HSE06, relaxed": 0.59}, "barrier's_range_across_methods": {"eV": 0.19, "percent_of_their_mean": 32}, "zero-point_change_eV": -0.08, "rates": {"100 °C": {"prefactor_THz": 120.0, "log10_of_the_rate_per_second": {"r²SCAN": 7.2, "HSE06": 6.2, "DD-PBE0": 6.1, "HISS": 4.7, "HSE06, relaxed": 6.2}, "range_in_decades": 2.5, "H's_rate_over_D's": 1.7}, "250 °C": {"prefactor_THz": 80.0, "log10_of_the_rate_per_second": {"r²SCAN": 9.0, "HSE06": 8.3, "DD-PBE0": 8.2, "HISS": 7.2, "HSE06, relaxed": 8.3}, "range_in_decades": 1.8, "H's_rate_over_D's": 1.5}, "400 °C": {"prefactor_THz": 67.0, "log10_of_the_rate_per_second": {"r²SCAN": 10.0, "HSE06": 9.5, "DD-PBE0": 9.4, "HISS": 8.6, "HSE06, relaxed": 9.4}, "range_in_decades": 1.4, "H's_rate_over_D's": 1.4}}}, {"hop": "H moves among the metals", "saddles_on_the_way": 1, "H_moves_Å": [1.57, 0.67], "film's_change": {"furthest_move": "O by 1.00 Å", "move_over_0.5_Å": "1 O", "bonds_broken": "2 Zn–O", "bonds_made": "1 Ga–O"}, "saddle": {"its_unstable_mode_moves_most": "O", "hydrogen": [{"nearest_O_Å": 2.409, "its_metals": "Zn at 1.63 Å (3 O), Zn at 1.74 Å (4 O)", "other_H_Å": 2.66, "Bader_charge_e": -0.41}, {"nearest_O_Å": 2.714, "its_metals": "In at 1.96 Å (5 O), In at 1.99 Å (5 O)", "other_H_Å": 2.66, "Bader_charge_e": -0.48}], "moving_O's_metals": "Zn at 1.87 Å (4 O), Zn at 1.94 Å (4 O), Zn at 2.12 Å (4 O)", "atoms_within_3.5_Å_of_the_moving_O_xyz": "O 0.00 0.00 0.00; Zn -1.28 -1.19 -0.66; Zn -0.20 1.92 0.13; Zn 1.31 -0.09 -1.67; H 2.43 -0.10 -0.33; Ga 0.14 -0.02 2.50; Zn 2.05 -1.46 0.49; O 0.46 1.71 2.01; O -0.62 -0.95 -2.70; O 1.12 -1.63 2.23; O -2.58 0.79 -1.54; O -1.63 -0.32 2.96; O -3.00 -1.60 0.16; O 1.80 1.61 -2.48", "imaginary_wavenumber_cm⁻¹": 57}, "end": {"hydrogen_is": "two H on metals", "hydrogen": [{"nearest_O_Å": 2.492, "its_metals": "Zn at 1.63 Å (3 O), Zn at 1.64 Å (3 O)", "other_H_Å": 2.694, "Bader_charge_e": -0.4}, {"nearest_O_Å": 2.772, "its_metals": "Zn at 1.76 Å (3 O), In at 2.28 Å (5 O)", "other_H_Å": 2.694, "Bader_charge_e": -0.49}]}, "end_over_the_start_eV": {"r²SCAN": 0.37, "HSE06": 0.45, "DD-PBE0": 0.45, "HISS": 0.5, "HSE06, relaxed": 0.44}, "barrier_eV": {"r²SCAN": 0.55, "HSE06": 0.57, "DD-PBE0": 0.57, "HISS": 0.6, "HSE06, relaxed": 0.57}, "barrier's_range_across_methods": {"eV": 0.05, "percent_of_their_mean": 9}, "zero-point_change_eV": -0.02, "rates": {"100 °C": {"prefactor_THz": 6.7, "log10_of_the_rate_per_second": {"r²SCAN": 5.4, "HSE06": 5.1, "DD-PBE0": 5.1, "HISS": 4.7, "HSE06, relaxed": 5.1}, "range_in_decades": 0.7, "H's_rate_over_D's": 1.1}, "250 °C": {"prefactor_THz": 6.2, "log10_of_the_rate_per_second": {"r²SCAN": 7.5, "HSE06": 7.3, "DD-PBE0": 7.3, "HISS": 7.0, "HSE06, relaxed": 7.3}, "range_in_decades": 0.5, "H's_rate_over_D's": 1.1}, "400 °C": {"prefactor_THz": 6.0, "log10_of_the_rate_per_second": {"r²SCAN": 8.6, "HSE06": 8.5, "DD-PBE0": 8.5, "HISS": 8.3, "HSE06, relaxed": 8.5}, "range_in_decades": 0.4, "H's_rate_over_D's": 1.0}}}, {"hop": "from two H on metals to one H on metal and a hydroxyl", "saddles_on_the_way": 1, "H_moves_Å": [0.05, 2.84], "film's_change": {"furthest_move": "O by 0.77 Å", "move_over_0.5_Å": "2 O", "bonds_made": "1 In–O"}, "saddle": {"its_unstable_mode_moves_most": "H", "hydrogen": [{"nearest_O_Å": 2.499, "its_metals": "Zn at 1.59 Å (3 O), Zn at 1.94 Å (4 O)", "other_H_Å": 2.665, "Bader_charge_e": -0.41}, {"nearest_O_Å": 1.424, "next_O_Å": 2.5, "between_those_O_Å": 3.24, "nearest_O's_metals": "Zn at 2.02 Å (4 O), In at 2.25 Å (6 O), In at 2.34 Å (5 O)", "its_metals": "In at 1.98 Å (5 O), In at 1.98 Å (5 O)", "other_H_Å": 2.665, "Bader_charge_e": -0.03}], "atoms_within_3.5_Å_of_the_moving_H_xyz": "H 0.00 0.00 0.00; O -1.24 0.68 0.14; In 0.70 1.40 1.21; In 1.61 -0.38 -1.09; O -0.06 -1.33 -2.11; Zn -2.19 -0.98 0.78; O 1.29 2.07 -0.82; H 0.39 -2.14 1.54; In -0.57 2.96 -1.05; O 0.50 0.85 3.18; O -1.69 -2.87 0.37; Zn -0.86 -2.92 -1.42; O -0.60 3.11 1.12; O -1.76 -1.11 2.70", "imaginary_wavenumber_cm⁻¹": 1363}, "end": {"hydrogen_is": "one H on metal and a hydroxyl", "hydrogen": [{"nearest_O_Å": 2.476, "its_metals": "Zn at 1.60 Å (3 O), Zn at 1.88 Å (4 O)", "other_H_Å": 3.515, "Bader_charge_e": -0.42}, {"nearest_O_Å": 1.019, "next_O_Å": 1.57, "between_those_O_Å": 2.58, "nearest_O's_metals": "Zn at 2.05 Å (4 O), In at 2.46 Å (5 O), In at 2.49 Å (6 O)", "other_H_Å": 3.515, "Bader_charge_e": 0.62}], "trapped_electrons": {"of_the_highest_filled_level": "In with 5 O has 19% (and gains 0.64 e), In with 5 O has 13% (and gains 0.38 e)", "closest_of_those_metals": "In–In at 2.77 Å, against 3.21 in the perfect film"}}, "end_over_the_start_eV": {"r²SCAN": -0.25, "HSE06": -0.31, "DD-PBE0": -0.29, "HISS": -0.14, "HSE06, relaxed": -0.32}, "barrier_eV": {"r²SCAN": 1.53, "HSE06": 1.59, "DD-PBE0": 1.62, "HISS": 1.83, "HSE06, relaxed": 1.59}, "barrier's_range_across_methods": {"eV": 0.3, "percent_of_their_mean": 18}, "zero-point_change_eV": -0.09, "rates": {"100 °C": {"prefactor_THz": 3200.0, "log10_of_the_rate_per_second": {"HSE06": -6.0, "DD-PBE0": -6.3, "HISS": -9.2, "HSE06, relaxed": -5.9}, "range_in_decades": 3.3, "H's_rate_over_D's": 4.9}, "250 °C": {"prefactor_THz": 820.0, "log10_of_the_rate_per_second": {"HSE06": -0.4, "DD-PBE0": -0.7, "HISS": -2.7, "HSE06, relaxed": -0.4}, "range_in_decades": 2.3, "H's_rate_over_D's": 2.3}, "400 °C": {"prefactor_THz": 520.0, "log10_of_the_rate_per_second": {"HSE06": 2.8, "DD-PBE0": 2.6, "HISS": 1.0, "HSE06, relaxed": 2.8}, "range_in_decades": 1.8, "H's_rate_over_D's": 1.8}}, "notes": ["At the saddle, in r²SCAN, the highest filled level lies over the conduction edge or within 0.3 eV of it, so in a larger cell the band may take its electrons.", "At the end, in r²SCAN, the highest filled level lies over the conduction edge or within 0.3 eV of it, so in a larger cell the band may take its electrons."]}]}], "note_on_the_runs": "A run of rough relaxations has up to four, with the time of all and the steps of the longest.", "run_times": ["rough r²SCAN relaxations of a search, in our DFT code, 8 runs (163 atoms): 392 to 1,405 s each on 4 vCPUs (AMD EPYC, Intel Xeon).", "rough r²SCAN bands, with their saddles and descents, in our DFT code, 15 runs (163 atoms): 411 to 6,774 s each on 8 vCPUs (AMD EPYC, Intel Xeon).", "rough r²SCAN bands, with their saddles and descents, in our DFT code, 2 runs (163 atoms): 325 to 1,080 s each on 4 vCPUs (AMD EPYC).", "r²SCAN saddle search and single point, in our DFT code, 4 runs (163 atoms): 257 to 651 s each on 8 vCPUs (Intel Xeon).", "single points in HSE06, DD-PBE0, HISS, with the search for lower states, in our DFT code, 6 runs (163 atoms): 642 to 2,432 s each on 16 vCPUs (AMD EPYC, Intel Xeon).", "HSE06 saddle search and single point, in our DFT code, 3 runs (163 atoms): 1,090 to 3,128 s each on 16 vCPUs (AMD EPYC, Intel Xeon).", "r²SCAN relaxation and single point, in our DFT code, 3 runs (163 atoms): 163 to 581 s each on 8 vCPUs (Intel Xeon).", "HSE06 relaxation and single point, in our DFT code, 3 runs (163 atoms): 386 to 791 s each on 16 vCPUs (AMD EPYC, Intel Xeon).", "the whole cell's rough r²SCAN force constants, by finite differences, in our DFT code, 4 runs (163 atoms): 14,621 to 32,412 s each on 4 vCPUs (AMD EPYC, Intel Xeon)."]}